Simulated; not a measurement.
{"film": "amorphous In–La oxide (In:La = 5:1)", "defect": "an oxygen vacancy", "series": "Oxygen vacancies in amorphous In–La oxide (In:La = 5:1), from site to site", "method": "Plane-wave PAW DFT in our DFT code, at the one k-point (¼, ¼, ¼) and at the film's own fixed lattice. r²SCAN found the structures, with the middle of a smooth cutoff at 330 eV in the searches and then at 540 eV. HSE06, DD-PBE0 and HISS are single points at those structures, at 510 eV. DD-PBE0 has 1/ε∞ = 0.245 of exact exchange, by the film's calculated ε∞, and HISS is a double range-separated hybrid. An even number of electrons was relaxed without spin, and then tested for a lower magnetic state in r²SCAN, but in the hybrids only at saddles with a narrow gap. \"HSE06, relaxed\" is no single point, but has each structure converged again in HSE06. At each charge DFT relaxed starting structures about the site, and for a full shell that stayed there a learned potential proposed more. The lowest form at the site was taken, which needn't be the lowest in the cell. Where hops were searched, it then settled, step by step, into any lower minimum that it reaches with its electrons kept, either over less than 0.2 eV or, if that minimum is no hop away, by a way no higher than its lowest hop. Values are for the settled form unless they say otherwise. A vacancy lies at that O site of the perfect film which is left over when all O are matched to those by the least movement, so it can move while trapped electrons stay on some of the same metals. An ionised one often settles at another site, and its main level then includes that move. Annealing, which wasn't done, would let an ionised one find lower sites and the glass close up further about it, and so raise its levels. Where no other start held two electrons, some moved metals or an O by 1 to 3 Å to make room for them, and how fast such a form arises is unknown. A hop moves an O or H by over 1.5 Å to another site, or changes what an H is bonded to. It keeps any trapped electrons at every minimum and saddle on its way, and in r²SCAN has a barrier back of at least 0.15 eV. Its barrier is r²SCAN's highest saddle over the start, with no zero-point energy or correction for images. Where it has several, those within 0.1 eV of that one were tested too, and some lower ones, as where its prefactor is large. Its rate adds the waiting time over any of them that lengthens the wait by a quarter or more in some method. An untested one may still be the slowest. A rate is along that one way, and counts no time in any minimum but the start. A hop's end may fall further. A single hop may be undone, so these aren't the activation energies of diffusion. Climbing-image nudged elastic bands (NEBs) ran towards the likeliest neighbouring minima. A saddle was sought at each hump, and any that converged was relaxed down both sides, until saddles, or NEBs with no hump, joined the two ends, or a few rounds had run. The lowest hops found are given, with each sort of end in turn. Rates are from harmonic transition-state theory with quantum modes and no thermal expansion, times Skodje and Truhlar's tunnelling factor for a parabolic barrier. A prefactor is one saddle's rate divided by exp(−barrier/kT), so it includes the zero-point energy, which the barrier leaves out. Every method's rate has r²SCAN's prefactor, in which any other mode within 15 cm⁻¹ of zero counts as 15. The modes are the whole cell's, at the lower cutoff. Structures and charges are r²SCAN's. A metal counts as bonded to O and to H within 2.65 and 2.45 Å for In and 3.2 and 2.9 Å for La. A bond to O is broken or made if it passes that by 0.15 Å on both sides. Coordinates are in Å from the O, the vacant site, the H or the middle of two H.", "film's_making": "The film is modelled by 6 cubic and periodic cells of 150 atoms, with no surface and no hydrogen of their own. They're fully oxidised (In at +3, La at +3), so no cation dopes them, and they have no carriers. A learned potential cooled each from a melt, at 30 K/ps from 1,900 to 700 K, at no pressure. Its cations began mixed at random, and cells so small can't show whether they would separate. r²SCAN relaxed the cells to zero pressure, though a cube keeps a shear stress, mostly of 1 to 2 GPa, and aged them: it put a vacancy (neutral, and +2) or a proton at each O, or a hydride beside each metal atom, relaxed, undid that and relaxed again, and kept forms that were over 0.04 eV lower with no O–O or metal–metal bond. A wider search can still find lower ones. A sputtered or ALD film isn't made so, and its structure may differ.", "known_errors": "A random sample of defects was repeated, across some tens of amorphous oxides of In or Sn with various other cations. At the same structures, 55 r²SCAN barriers differed in VASP by 0.04 eV (root mean square; 5% of their mean). Against the RPA at the same structures, 227 barriers differed by 14% of their mean in r²SCAN, 8% in HSE06, 7% in DD-PBE0 and 18% in HISS (root mean squares). On average r²SCAN's were 7% lower, and HISS's 7% higher. The following tests are of the same methods in amorphous In–Ga–Zn oxides, and not in this film. At 34 sites r²SCAN's search was repeated with twice the effort and another seed. Of their 50 lowest barriers, 37 stayed within 0.05 eV. The rest moved by a median of 24%, and three several-fold, mostly as the defect began in another form. At the full cutoff and with opposite finite differences, 12 hops' r²SCAN prefactors moved by 0.08 of a decade (root mean square; 20%), but the harmonic approximation itself wasn't tested. Converged again in cells eight times as large, in r²SCAN at the lower cutoff, 61 barriers moved by 0.10 eV (root mean square; 12% of their mean), and most where the defect rearranges the film widely. Nine more had saddles whose filled level lay over r²SCAN's conduction edge or within 0.3 eV of it, and at least four of those ionised. Even with their electrons kept at the defect, the nine fell by 25% on average (17% in HSE06 at those structures), and two by over 75%. ", "lab_check": "Nothing that this method gives for defects in this film has been checked against measurements. Against six measured amorphous oxides with Sn or Mg, HSE06's gaps were on average 31% too narrow, and HISS's and DD-PBE0's 12 and 15% off (root mean squares). What follows is of the same method in oxides of In, Ga and Zn alone. We found no measured barrier or rate that is known to be this defect's, so these values are unchecked. Models of films' anneals and transistors' drift that were built on like calculations have missed their tests against measurements.", "cell": {"atoms": "In50 La10 O90", "side_Å": 12.79, "film's_density_g/cm³": 6.82}, "site": "cell 2, site 135 (In2La2), an O that was chosen at random, apart from its cell's others", "charges": [{"charge": "+2", "start": {"vacant_O_site_in_the_perfect_film,_which_isn't_the_chosen_one": {"its_metals_(and_how_many_O_each_has)": "In at 2.11 Å (6 O), In at 2.21 Å (6 O), In at 2.21 Å (6 O), In at 2.53 Å (6 O)", "Bader_charge_e": -1.31, "electron's_potential_energy_over_the_mean_at_O_eV": 0.36}}, "search": "26 relaxations at neighbouring places, 99 NEBs and 87 saddles", "hops": [{"hop": "the vacancy moves", "saddles_on_the_way": 3, "at_the_highest": "a rearrangement on the way", "film's_change": {"furthest_move": "O by 1.91 Å", "move_over_0.5_Å": "11 O and 4 In", "bonds_broken": "8 In–O and 4 La–O", "bonds_made": "13 In–O and 1 La–O"}, "saddle": {"its_unstable_mode_moves_most": "In", "moving_O's_metals": "In at 2.08 Å (6 O), In at 2.17 Å (6 O), In at 2.24 Å (6 O)", "atoms_within_3.5_Å_of_the_moving_O_xyz": "O 0.00 0.00 0.00; In -1.02 -1.30 1.26; In 2.11 -0.50 -0.03; In 0.54 1.64 1.44; O 2.08 1.60 -0.24; O -0.96 0.50 2.49; In -1.67 2.00 -0.89; O 1.52 -1.20 -2.01; O 2.14 0.21 2.11; In 1.65 1.24 -2.33; O -1.01 -2.94 -0.21; O -0.33 3.14 0.14; In -0.12 -2.45 -2.03; O -2.73 0.56 -1.83; O -0.38 1.81 -2.81; O -3.04 -1.35 0.69; O 0.42 -1.90 2.82", "imaginary_wavenumber_cm⁻¹": 78}, "end": {"metals_about_the_emptied_site": "In3La"}, "end_over_the_start_eV": {"r²SCAN": 0.53, "HSE06": 0.76, "DD-PBE0": 0.75, "HISS": 0.97}, "barrier_eV": {"r²SCAN": 0.71, "HSE06": 0.89, "DD-PBE0": 0.88, "HISS": 1.05, "HSE06, relaxed": 0.81}, "barrier's_range_across_methods": {"eV": 0.33, "percent_of_their_mean": 38}, "zero-point_change_eV": -0.06, "other_saddles_that_slow_it": [{"over_r²SCAN's_highest_eV": {"r²SCAN": 0.0, "HSE06": -0.1, "DD-PBE0": -0.1, "HISS": -0.16}, "imaginary_wavenumber_cm⁻¹": 98, "zero-point_change_eV": -0.03, "prefactor_THz": {"100 °C": 24.0, "250 °C": 22.0, "400 °C": 21.0}}, {"over_r²SCAN's_highest_eV": {"r²SCAN": -0.09, "HSE06": -0.13, "DD-PBE0": -0.13, "HISS": -0.17}, "imaginary_wavenumber_cm⁻¹": 87, "zero-point_change_eV": -0.04, "prefactor_THz": {"100 °C": 46.0, "250 °C": 40.0, "400 °C": 38.0}}], "rates": {"100 °C": {"prefactor_THz": 100.0, "log10_of_the_rate_per_second": {"r²SCAN": 3.7, "HSE06": 1.9, "DD-PBE0": 2.0, "HISS": -0.2, "HSE06, relaxed": 2.9}, "range_in_decades": 3.8}, "250 °C": {"prefactor_THz": 83.0, "log10_of_the_rate_per_second": {"r²SCAN": 6.4, "HSE06": 5.2, "DD-PBE0": 5.2, "HISS": 3.8, "HSE06, relaxed": 5.9}, "range_in_decades": 2.6}, "400 °C": {"prefactor_THz": 77.0, "log10_of_the_rate_per_second": {"r²SCAN": 7.8, "HSE06": 7.0, "DD-PBE0": 7.0, "HISS": 5.9, "HSE06, relaxed": 7.5}, "range_in_decades": 1.9}}, "notes": ["At the end, relaxing in HSE06 led to another structure, with a move of 0.9 Å, so that has no value.", "Its rates count the other saddles given too, while the barrier and the prefactor beside them are those of r²SCAN's highest alone. A height over it is from single points at both saddles, as the search left them, with spin tested only at a narrow gap. Relaxed HSE06 takes HSE06's."]}, {"hop": "the vacancy moves", "saddles_on_the_way": 4, "at_the_highest": "a rearrangement on the way", "film's_change": {"furthest_move": "O by 3.33 Å", "move_over_0.5_Å": "12 O and 6 In", "bonds_broken": "7 In–O and 5 La–O", "bonds_made": "14 In–O and 2 La–O"}, "saddle": {"its_unstable_mode_moves_most": "O", "moving_O's_metals": "In at 2.10 Å (6 O), In at 2.19 Å (6 O), La at 2.48 Å (8 O), La at 3.01 Å (7 O)", "atoms_within_3.5_Å_of_the_moving_O_xyz": "O 0.00 0.00 0.00; In -0.74 1.25 1.52; In -1.51 -1.54 -0.36; La 1.93 -1.05 -1.15; In 0.57 -1.86 1.96; O -2.44 -0.34 1.26; O 1.22 0.87 -2.37; O 0.14 -2.81 0.17; La -0.81 1.88 -2.20; O -1.84 2.49 0.15; O -0.27 -0.28 3.09; O 2.56 -1.32 1.38; O 3.17 0.86 -0.07; O 1.39 1.97 2.31; O -3.01 -0.43 -1.58; O -1.20 -2.32 -2.28", "imaginary_wavenumber_cm⁻¹": 61}, "end": {"metals_about_the_emptied_site": "In2La2"}, "end_over_the_start_eV": {"r²SCAN": 0.57, "HSE06": 0.5, "DD-PBE0": 0.52, "HISS": 0.48, "HSE06, relaxed": 0.46}, "barrier_eV": {"r²SCAN": 0.91, "HSE06": 0.96, "DD-PBE0": 0.96, "HISS": 0.98, "HSE06, relaxed": 0.93}, "barrier's_range_across_methods": {"eV": 0.07, "percent_of_their_mean": 7}, "zero-point_change_eV": -0.01, "other_saddles_that_slow_it": [{"over_r²SCAN's_highest_eV": {"r²SCAN": -0.01, "HSE06": 0.01, "DD-PBE0": 0.01, "HISS": 0.05}, "imaginary_wavenumber_cm⁻¹": 82, "zero-point_change_eV": -0.02, "prefactor_THz": {"100 °C": 2.8, "250 °C": 2.7, "400 °C": 2.7}}, {"over_r²SCAN's_highest_eV": {"r²SCAN": -0.2, "HSE06": -0.07, "DD-PBE0": -0.08, "HISS": 0.06}, "imaginary_wavenumber_cm⁻¹": 78, "zero-point_change_eV": -0.06, "prefactor_THz": {"100 °C": 100.0, "250 °C": 83.0, "400 °C": 77.0}}], "rates": {"100 °C": {"prefactor_THz": 6.7, "log10_of_the_rate_per_second": {"r²SCAN": 0.0, "HSE06": -0.7, "DD-PBE0": -0.8, "HISS": -1.6, "HSE06, relaxed": -0.3}, "range_in_decades": 1.6}, "250 °C": {"prefactor_THz": 6.9, "log10_of_the_rate_per_second": {"r²SCAN": 3.5, "HSE06": 3.0, "DD-PBE0": 3.0, "HISS": 2.4, "HSE06, relaxed": 3.3}, "range_in_decades": 1.1}, "400 °C": {"prefactor_THz": 7.1, "log10_of_the_rate_per_second": {"r²SCAN": 5.5, "HSE06": 5.1, "DD-PBE0": 5.0, "HISS": 4.6, "HSE06, relaxed": 5.3}, "range_in_decades": 0.9}}, "notes": ["Its rates count the other saddles given too, while the barrier and the prefactor beside them are those of r²SCAN's highest alone. A height over it is from single points at both saddles, as the search left them, with spin tested only at a narrow gap. Relaxed HSE06 takes HSE06's."]}, {"hop": "the vacancy moves", "saddles_on_the_way": 5, "film's_change": {"furthest_move": "O by 3.02 Å", "move_over_0.5_Å": "15 O, 7 In and 1 La", "bonds_broken": "11 In–O and 3 La–O", "bonds_made": "17 In–O and 2 La–O"}, "saddle": {"its_unstable_mode_moves_most": "O", "moving_O's_metals": "In at 2.19 Å (6 O), La at 2.43 Å (6 O), La at 2.76 Å (7 O)", "atoms_within_3.5_Å_of_the_moving_O_xyz": "O 0.00 0.00 0.00; In 0.79 2.01 -0.39; La 1.96 -1.43 -0.13; O -2.47 0.03 -0.88; La -1.65 -2.20 -0.24; O 2.55 1.00 0.47; In -2.27 1.50 0.76; O 1.24 -1.08 2.37; In -1.35 0.58 -2.50; O 0.39 1.66 -2.47; In 1.55 0.99 2.39; O -1.25 2.88 -0.52; O 0.78 2.82 1.74; In -0.79 -0.81 3.25; O -1.96 -2.04 2.06", "imaginary_wavenumber_cm⁻¹": 96}, "end": {"metals_about_the_emptied_site": "In2La2"}, "end_over_the_start_eV": {"r²SCAN": 0.16, "HSE06": 0.28, "DD-PBE0": 0.28, "HISS": 0.34, "HSE06, relaxed": 0.23}, "barrier_eV": {"r²SCAN": 1.07, "HSE06": 1.17, "DD-PBE0": 1.17, "HISS": 1.26, "HSE06, relaxed": 1.13}, "barrier's_range_across_methods": {"eV": 0.19, "percent_of_their_mean": 17}, "zero-point_change_eV": -0.03, "rates": {"100 °C": {"prefactor_THz": 11.0, "log10_of_the_rate_per_second": {"r²SCAN": -1.4, "HSE06": -2.7, "DD-PBE0": -2.7, "HISS": -3.9, "HSE06, relaxed": -2.2}, "range_in_decades": 2.6}, "250 °C": {"prefactor_THz": 11.0, "log10_of_the_rate_per_second": {"r²SCAN": 2.8, "HSE06": 1.8, "DD-PBE0": 1.8, "HISS": 0.9, "HSE06, relaxed": 2.1}, "range_in_decades": 1.8}, "400 °C": {"prefactor_THz": 10.0, "log10_of_the_rate_per_second": {"r²SCAN": 5.0, "HSE06": 4.3, "DD-PBE0": 4.3, "HISS": 3.6, "HSE06, relaxed": 4.6}, "range_in_decades": 1.4}}}]}, {"charge": "0", "start": {"vacant_O_site_in_the_perfect_film": {"its_metals_(and_how_many_O_each_has)": "In at 2.05 Å (4 O), In at 2.10 Å (5 O), La at 2.66 Å (6 O), La at 2.76 Å (7 O)", "Bader_charge_e": -1.29, "electron's_potential_energy_over_the_mean_at_O_eV": -0.32}, "trapped_electrons": {"of_the_highest_filled_level": "In with 3 O has 21% (and gains 0.68 e), In with 4 O has 13% (and gains 0.45 e)", "closest_of_those_metals": "In–In at 2.86 Å, against 3.34 in the perfect film"}}, "search": "13 relaxations at neighbouring places, 14 NEBs and 11 saddles", "ionising": "It can give electrons to the conduction band. In r²SCAN the lowest such way found has its top 0.98 eV over the start. That is only an upper bound, and has no rate, since the band lies well over its true edge at this k-point. That way is lower than any hop that was found at this charge, so in r²SCAN it would probably ionise first.", "hops": [{"hop": "the vacancy moves", "saddles_on_the_way": 1, "film's_change": {"furthest_move": "O by 3.33 Å", "move_over_0.5_Å": "2 O", "bonds_broken": "3 In–O", "bonds_made": "2 In–O and 2 La–O"}, "saddle": {"its_unstable_mode_moves_most": "O", "moving_O's_metals": "In at 2.17 Å (4 O), In at 2.45 Å (5 O), La at 2.53 Å (6 O), La at 2.73 Å (7 O)", "atoms_within_3.5_Å_of_the_moving_O_xyz": "O 0.00 0.00 0.00; In -0.33 1.74 -1.25; In -1.31 -0.75 1.93; La 2.15 -0.57 1.20; La -0.70 -2.28 -1.33; O -2.78 0.05 0.71; In 1.72 -0.22 -2.46; O 1.37 -2.76 0.22; O 1.97 1.79 1.82; O -1.45 -2.71 1.00; O 0.33 3.34 -0.12; O 3.22 -0.71 -1.00", "imaginary_wavenumber_cm⁻¹": 265}, "end": {"trapped_electrons": {"of_the_highest_filled_level": "In with 3 O has 22% (and gains 0.70 e), In with 4 O has 14% (and gains 0.45 e)", "closest_of_those_metals": "In–In at 2.98 Å, against 3.44 in the perfect film"}, "metals_about_the_emptied_site": "In3La"}, "end_over_the_start_eV": {"r²SCAN": 0.38, "HSE06": 0.35, "DD-PBE0": 0.35, "HISS": 0.37, "HSE06, relaxed": 0.37}, "barrier_eV": {"r²SCAN": 2.02, "HSE06": 2.29, "DD-PBE0": 2.32, "HISS": 2.71, "HSE06, relaxed": 2.29}, "barrier's_range_across_methods": {"eV": 0.68, "percent_of_their_mean": 29}, "zero-point_change_eV": -0.09, "rates": {"100 °C": {"prefactor_THz": 4400.0, "log10_of_the_rate_per_second": {"HSE06": -15.3, "DD-PBE0": -15.7, "HISS": -20.9, "HSE06, relaxed": -15.3}, "range_in_decades": 5.6}, "250 °C": {"prefactor_THz": 3300.0, "log10_of_the_rate_per_second": {"HSE06": -6.5, "DD-PBE0": -6.9, "HISS": -10.6, "HSE06, relaxed": -6.5}, "range_in_decades": 4.0}, "400 °C": {"prefactor_THz": 2900.0, "log10_of_the_rate_per_second": {"HSE06": -1.7, "DD-PBE0": -1.9, "HISS": -4.8, "HSE06, relaxed": -1.7}, "range_in_decades": 3.1}}, "notes": ["At the saddle, in r²SCAN, the highest filled level lies over the conduction edge or within 0.3 eV of it, so in a larger cell the band may take its electrons.", "At the saddle, in HSE06, DD-PBE0 and HISS, two electrons are unpaired, though the structure was found without spin.", "At the saddle, the program warns of gap_may_close in HSE06 and relaxed HSE06.", "Its prefactor is unusually large, as the modes are much softer at the saddle. The harmonic rate may be too high."]}], "notes": ["The search went on past any minimum in which its electrons stayed on the same two metals, or in the same lone pair of a Sn, Sb or Ge, and counted that as its own site."]}], "note_on_the_runs": "A run of rough relaxations has up to four, with the time of all and the steps of the longest.", "run_times": ["rough r²SCAN relaxations of a search, in our DFT code, 13 runs (149 atoms): 92 to 1,586 s each on 4 vCPUs (AMD EPYC, Intel Xeon).", "rough r²SCAN bands, with their saddles and descents, in our DFT code, 113 runs (149 atoms): 144 to 5,883 s each on 4 vCPUs (AMD EPYC, Intel Xeon).", "r²SCAN saddle search and single point, in our DFT code, 4 runs (149 atoms): 206 to 474 s each on 8 vCPUs (AMD EPYC, Intel Xeon).", "single points in HSE06, DD-PBE0, HISS, with the search for lower states, in our DFT code, 8 runs (149 atoms): 38 to 312 s each on one H100.", "HSE06 saddle search and single point, in our DFT code, 4 runs (149 atoms): 31 to 47 s each on one H100.", "r²SCAN relaxation and single point, in our DFT code, 5 runs (149 atoms): 233 to 332 s each on 8 vCPUs (AMD EPYC, Intel Xeon).", "HSE06 relaxation and single point, in our DFT code, 4 runs (149 atoms): 26 to 28 s each on one H100.", "the whole cell's rough r²SCAN force constants, by finite differences, in our DFT code, 9 runs (149 atoms): 146 to 183 s each on one H100.", "single points in r²SCAN, HSE06, DD-PBE0, HISS, with the search for lower states, in our DFT code, 5 runs (149 atoms): 42 to 90 s each on one H100."]}